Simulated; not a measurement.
{"formula": "Cs3PaF8", "space_group": "C2/c", "property": "Bader charges", "method": {"name": "r²SCAN, with Bader's analysis of the density", "program": "our DFT code", "known_error": "In our tests on over 100 crystals, our DFT code's and VASP's mean charges of an element differed by 0.01 e in the median, and by about 0.3 e at most, in perchlorates, where our DFT code's match a calculation with all the electrons."}, "notes": ["A Bader charge is not an oxidation state: in a salt it's usually smaller, and in an alloy it also counts how the atoms share the space.", "Our own script averages the atoms' charges, and gives any maximum of the density on a bond between two like atoms of a non-metal or metalloid to those atoms.", "The values leave out spin–orbit coupling.", "The remaining notes are on the crystal's structure and ground state.", "Few compounds of Pa have been made, so a missing competing phase is likelier than usual.", "Where empty 5f levels set the gap, that in r²SCAN can be far narrower than a hybrid functional's, and we haven't tested it against measurement.", "With spin–orbit coupling a gap in r²SCAN is usually too narrow, so it needn't be nearer the real one than the gap without."], "structure": {"cell": {"a": 13.583, "b": 6.861, "c": 13.433, "beta": 120.71}, "sites": [["Cs", "4a", 0, 0, 0], ["Cs", "8f", 0.2237, 0.4871, 0.1078], ["Pa", "4e", 0, 0.4364, 0.25], ["F", "8f", 0.0093, 0.3803, 0.6199], ["F", "8f", 0.1062, 0.251, 0.4036], ["F", "8f", 0.1136, 0.2579, 0.2115], ["F", "8f", 0.1639, 0.4045, 0.8449]], "relaxed_in": "r²SCAN", "starting_structure": "a guess, made by putting other elements into another crystal's structure, and relaxing or resizing it with learned potentials"}, "values": {"mean_charges_e": {"Cs": 0.94, "Pa": 3.3, "F": -0.76}, "mean_basin_volumes_Å3": {"Cs": 36.6, "Pa": 14.3, "F": 16.4}}, "ground_state": {"method": "r²SCAN", "program": "our DFT code", "energy_above_hull_meV_per_atom": 0, "magnetic_order": "none"}, "notes_on_the_results": {"notes": ["The basins leave out 5% of the cell, where the density is under 0.001 electrons per bohr³."]}, "run_times": {"this_property": ["Our DFT code, r²SCAN single point with Bader charges (24 atoms, 81 k-points): 21 s on 16 vCPUs (Intel Xeon)."]}}